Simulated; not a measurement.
{"formula": "La2AuSn3", "space_group": "Fmmm", "property": "Bader charges", "method": {"name": "r²SCAN, with Bader's analysis of the density", "program": "our DFT code", "known_error": "In our tests on over 100 crystals, our DFT code's and VASP's mean charges of an element differed by 0.01 e in the median, and by about 0.3 e at most, in perchlorates, where our DFT code's match a calculation with all the electrons."}, "notes": ["Sites are numbered by element in the order of the structure's list, and are given only where an element's atoms differ by 0.05 e or more.", "A Bader charge is not an oxidation state: in a salt it's usually smaller, and in an alloy it also counts how the atoms share the space.", "Our own script averages the atoms' charges, and gives any maximum of the density on a bond between two like atoms of a non-metal or metalloid to those atoms.", "Electrons between the atoms, as in an electride, count as an atom's unless the density has a maximum there.", "The values leave out spin–orbit coupling."], "structure": {"cell": {"a": 9.465, "b": 8.844, "c": 16.313}, "sites": [["La", "8f", 0.25, 0.25, 0.25], ["La", "8h", 0, 0.2436, 0], ["Au", "8i", 0, 0, 0.3297], ["Sn", "8i", 0, 0, 0.1677], ["Sn", "16n", 0.2626, 0, 0.0855]], "relaxed_in": "r²SCAN", "starting_structure": "a guess, made by putting other elements into a known structure and scaling its cell"}, "values": {"mean_charges_e": {"La": 1.48, "Au": -1.18, "Sn": -0.6}, "charges_of_unlike_sites_e": {"La1": 1.52, "La2": 1.44, "Sn1": -0.63, "Sn2": -0.58}, "mean_basin_volumes_Å3": {"La": 25.1, "Au": 29.3, "Sn": 30.4}}, "ground_state": {"method": "r²SCAN", "program": "our DFT code", "energy_above_hull_meV_per_atom": 64, "magnetic_order": "none"}, "run_times": {"this_property": ["Our DFT code, r²SCAN single point with Bader charges (12 atoms, 256 k-points): 16 s on 16 vCPUs (AMD EPYC)."]}}